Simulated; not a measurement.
{"material": "F-43m SiGe(110) on Pcca BiGaO₃(001)", "family": "junctions of semiconductors and insulators", "design": {"substrate": "BiGaO3", "film": "SiGe", "fit": 1}, "method": "One abrupt interface between two stoichiometric slabs in vacuum, at 0 K, with the film strained to the substrate. Indices are on the axes of each space group's standard setting. Each crystal was relaxed beforehand in r²SCAN+rVV10 in VASP. The learned potential PET-MAD ranked its faces and endings, and with D3 chose the arrangement, and but for magnetic metals and some other magnets set the film's thinning and inner displacements and each slab's far face, which DFT holds as they are. r²SCAN+rVV10 in our DFT code (PAW, 480 eV, dipole correction) relaxed up to 6 Å on each side of the interface, and the same atoms of each slab alone, for up to three pairs of endings. The values are those of the pair with the highest work of separation less the cost of its two cuts, which is the potential's less what the bare slabs gain in DFT. Band edges are those of the unstrained bulk crystals in HSE06, plus any spin–orbit shift, lined up by the atoms' potentials in each slab's middle, and followed to the interface along any field there. The spin–orbit shifts of BiGaO₃ are HSE06's own, on that build. They're how far the whole zone's edges move, against the mean potential, when the coupling is turned on. The spin–orbit shifts of SiGe are from r²SCAN in VASP. A bare slab's levels follow its field only until a band edge reaches the Fermi level, but the dipole follows it all the way, as the joined cell's levels do.", "check_against_measurements": {"summary": "The valence offsets were compared with published measurements on 103 pairs, whatever face was measured, and the conduction offsets on 40, many of them derived from measured gaps. They were 0.91 and 0.93 eV off (root mean square). Half of the valence offsets were within 0.38 eV, but 19 missed by over 1 eV, and the worst by 3.9 eV. Sorted afterwards, those with a face that is said to be made neutral by a partly filled plane, or with a warning of a field, did no better than predicting no change, and those with a gap of over 6 eV were about 1.2 eV off. The work and the dipole are unchecked. About a fifth of the library was added after this comparison: most of its magnets, ordered alloys and semimetals, every crystal of over 24 atoms, and those with Pr, Nd or a noble gas.", "properties": {"valence offset": {"bar": "missed, with a mean error in a change of 0.92 eV, against a bar of 0.35 and 1.76 for predicting no change", "least_change_taken_as_resolved": "0.95 eV"}, "conduction offset": {"bar": "missed, with a mean error in a change of 0.70 eV, against a bar of 0.35 and 1.42 for predicting no change", "least_change_taken_as_resolved": "0.95 eV"}}}, "known_limit": "Our DFT code often warns that a k-mesh, which is shifted off Γ, lacks the crystal's symmetry. For 107 bulk crystals with that warning, the HSE06 gaps were within 0.1 eV of VASP's. Its effect on the slabs is untested.", "warnings": ["Nothing tests how far the two crystals would react in time, or whether this interface could be grown. Other faces, endings or oxygen contents can give very different values."], "caution": "Some of these results are doubtful; see the notes after them.", "substrate": {"formula": "BiGaO3", "space_group": "Pcca", "lattice_lengths_A": [5.413, 5.143, 9.878], "face": "(001)", "cells_in_the_ending": 1, "outer_planes_before_relaxing": "O, BiGa at 1.2 Å, O₂ at 2.0 Å, O₂ at 3.0 Å (the cut goes through a plane of O₂, and leaves it partly filled, with O)", "on_the_relaxed_bare_face": "each element's outermost atom lies at a depth of 0.0 Å for O, 1.0 Å for Bi and 1.3 Å for Ga", "hse06_gap_eV": 2.87, "r2scan_rvv10_gap_without_spin_orbit_coupling_eV": 2.34, "spin_orbit_coupling_included": true, "bare_ionisation_energy_eV": 7.15, "bare_electron_affinity_eV": 4.28}, "film": {"formula": "SiGe", "space_group": "F-43m", "lattice_lengths_A": [5.53, 5.53, 5.53], "face": "(110)", "cells_in_the_ending": 1, "outer_planes_before_relaxing": "SiGe, SiGe at 2.0 Å", "on_the_relaxed_bare_face": "each element's outermost atom lies at a depth of 0.0 Å for Ge and 0.8 Å for Si", "note": "The lattice lengths are the unstrained crystal's, and the bare levels the strained film's.", "hse06_gap_eV": 1.01, "r2scan_rvv10_gap_without_spin_orbit_coupling_eV": 0.72, "spin_orbit_coupling_included": true, "bare_ionisation_energy_eV": null, "bare_electron_affinity_eV": null}, "fit": "4 cells of SiGe(110) on 3 of BiGaO₃(001), with [001] along [100], in 83.5 Å² and 224 atoms; the film is strained by −1.4% and −2.1% in the plane and +1.3% along its normal", "values": {"valence_offset_eV": 2.08, "conduction_offset_eV": 0.22, "work_of_separation_J_per_m2": 1.68, "shortest_distance_across_A": 1.64, "interface_dipole_eV": -0.02, "alignment": "staggered (type II), with the lower conduction edge in BiGaO₃ and the higher valence edge in SiGe"}, "standard_errors": {}, "definitions": {"valence_offset_eV": "The film's valence edge less the substrate's.", "conduction_offset_eV": "The film's conduction edge less the substrate's.", "work_of_separation_J_per_m2": "The energy to part the interface into two relaxed slabs, with the film still strained.", "shortest_distance_across_A": "The shortest distance between an atom of the substrate and one of the film.", "interface_dipole_eV": "How far joining raises the film's levels against the substrate's, from where a common vacuum level puts them."}, "search": ["the learned potential PET-MAD, with D3's dispersion, relaxed 32 placings, and has a work of separation of 1.72 J/m² for this one", "BiGaO₃ ends, before relaxing and in one cell of its face, in O, BiGa at 1.2 Å, O₂ at 2.0 Å, O₂ at 3.0 Å (the cut goes through a plane of O₂, and leaves it partly filled, with O)", "SiGe ends, before relaxing and in one cell of its face, in SiGe, SiGe at 2.0 Å", "the far face of SiGe, away from the interface, is capped with hydrogen, which the count of atoms includes"], "other_endings": [], "bonding": "shortest distance across 1.64 Å (Si–O, the film's atom first); contacts within 1.17 times their covalent radii and 0.7 Å of both atoms' shortest: Si–O 3.6 per nm² at 1.64–1.67 Å, Si–Bi 1.2 per nm² at 2.83 Å, Ge–Bi 2.4 per nm² at 2.84–2.97 Å", "structure": {"cell_A": [[0.0, 5.413, 0.0], [-15.429, 0.0, 0.0], [0.0, 0.0, 57.6]], "symbols": "O Ga Bi O O O O Bi Ga O O Ga Bi O O O O Bi Ga O O Ga Bi O O O O Bi Ga O O Ga Bi O O O O Bi Ga O O Ga Bi O O O O Bi Ga O O Ga Bi O O O O Bi Ga O O Ga Bi O O O O Bi Ga O O Ga Bi O O O O Bi Ga O O Ga Bi O O O O Bi Ga O O Ga Bi O O O O Bi Ga O O Ga Bi O O O O Bi Ga O O Ga Bi O O O O Bi Ga O Ge Si Ge Si Ge Si Ge Si Ge Si Ge Si Ge Si Ge Si Ge Si Ge Si Ge Si Ge Si H H Ge Si Ge Si Ge Si Ge Si Ge Si Ge Si Ge Si Ge Si Ge Si Ge Si Ge Si Ge Si H H Ge Si Ge Si Ge Si Ge Si Ge Si Ge Si Ge Si Ge Si Ge Si Ge Si Ge Si Ge Si H H Ge Si Ge Si Ge Si Ge Si Ge Si Ge Si Ge Si Ge Si Ge Si Ge Si Ge Si Ge Si H H", "substrate_atoms": 120, "positions_from_the_learned_potential_A": [[-6.89, 3.03, 6.78], [-7.58, 2.04, 8.12], [-10.56, 4.15, 7.79], [-9.37, 2.18, 8.44], [-6.65, 0.54, 8.71], [-6.67, 3.26, 9.41], [-9.41, 4.85, 9.9], [-10.37, 1.34, 10.21], [-7.83, 4.16, 10.55], [-8.41, 2.68, 11.57], [-6.97, 5.4, 11.63], [-7.71, 1.35, 12.68], [-10.29, 4.06, 12.94], [-9.1, 0.51, 13.57], [-6.33, 2.19, 13.57], [-6.33, 4.9, 14.57], [-9.1, 3.22, 14.57], [-10.29, 1.35, 15.2], [-7.71, 4.06, 15.46], [-7.0, 2.71, 16.54], [-8.43, 0.0, 16.54], [-7.71, 1.35, 17.62], [-10.29, 4.06, 17.88], [-9.1, 2.19, 18.51], [-6.33, 0.51, 18.51], [-6.33, 3.22, 19.51], [-9.1, 4.9, 19.51], [-10.29, 1.35, 20.13], [-7.71, 4.06, 20.4], [-8.44, 2.64, 21.39], [-7.03, 5.35, 21.55], [-7.61, 1.45, 22.5], [-10.26, 4.11, 22.69], [-8.72, 0.54, 23.68], [-6.06, 2.22, 23.14], [-6.11, 4.94, 24.48], [-8.78, 3.19, 24.24], [-10.15, 1.56, 25.12], [-7.86, 4.66, 24.79], [-8.29, 0.13, 26.37], [-1.75, 3.03, 6.78], [-2.43, 2.04, 8.12], [-5.42, 4.15, 7.79], [-4.23, 2.18, 8.44], [-1.51, 0.54, 8.71], [-1.52, 3.26, 9.41], [-4.26, 4.85, 9.9], [-5.22, 1.34, 10.21], [-2.69, 4.16, 10.55], [-3.26, 2.68, 11.57], [-1.83, 5.4, 11.63], [-2.57, 1.35, 12.68], [-5.14, 4.06, 12.94], [-3.96, 0.51, 13.57], [-1.19, 2.19, 13.57], [-1.19, 4.9, 14.57], [-3.96, 3.22, 14.57], [-5.14, 1.35, 15.2], [-2.57, 4.06, 15.46], [-1.85, 2.71, 16.54], [-3.29, 0.0, 16.54], [-2.57, 1.35, 17.62], [-5.14, 4.06, 17.88], [-3.96, 2.19, 18.51], [-1.19, 0.51, 18.51], [-1.19, 3.22, 19.51], [-3.96, 4.9, 19.51], [-5.14, 1.35, 20.13], [-2.57, 4.06, 20.4], [-3.37, 2.71, 21.47], [-1.95, 0.0, 21.5], [-2.43, 1.48, 22.54], [-5.03, 4.14, 22.72], [-3.61, 0.56, 23.73], [-0.91, 2.2, 23.18], [-1.07, 4.78, 24.85], [-3.81, 3.26, 24.33], [-5.14, 1.59, 25.11], [-2.84, 4.7, 24.93], [-3.75, 0.05, 26.4], [-12.03, 3.03, 6.78], [-12.72, 2.04, 8.12], [-0.27, 4.15, 7.79], [-14.51, 2.18, 8.44], [-11.8, 0.54, 8.71], [-11.81, 3.26, 9.41], [-14.55, 4.85, 9.9], [-0.08, 1.34, 10.21], [-12.98, 4.16, 10.55], [-13.55, 2.68, 11.57], [-12.12, 5.4, 11.63], [-12.86, 1.35, 12.68], [0.0, 4.06, 12.94], [-14.24, 0.51, 13.57], [-11.47, 2.19, 13.57], [-11.47, 4.9, 14.57], [-14.24, 3.22, 14.57], [0.0, 1.35, 15.2], [-12.86, 4.06, 15.46], [-12.14, 2.71, 16.54], [-13.58, 0.0, 16.54], [-12.86, 1.35, 17.62], [0.0, 4.06, 17.88], [-14.24, 2.19, 18.51], [-11.47, 0.51, 18.51], [-11.47, 3.22, 19.51], [-14.24, 4.9, 19.51], [0.0, 1.35, 20.13], [-12.86, 4.06, 20.4], [-13.55, 2.68, 21.47], [-12.14, 5.35, 21.57], [-12.79, 1.45, 22.59], [-15.34, 4.09, 23.16], [-13.77, 0.7, 23.91], [-11.17, 2.2, 23.2], [-11.09, 4.88, 24.45], [-13.92, 3.43, 24.62], [-0.17, 1.64, 26.07], [-12.88, 4.88, 24.94], [-12.39, 0.21, 26.59], [-0.37, 0.61, 49.59], [-2.3, 1.97, 49.61], [-13.87, 3.3, 47.64], [-0.37, 4.68, 47.64], [-0.37, 0.6, 45.66], [-13.87, 1.98, 45.66], [-13.88, 3.31, 43.68], [-0.38, 4.68, 43.68], [-0.38, 0.6, 41.7], [-13.88, 1.98, 41.7], [-13.88, 3.31, 39.72], [-0.38, 4.68, 39.72], [-0.38, 0.6, 37.74], [-13.88, 1.98, 37.74], [-13.88, 3.31, 35.76], [-0.38, 4.68, 35.76], [-0.38, 0.6, 33.78], [-13.88, 1.98, 33.78], [-13.85, 3.33, 31.84], [-0.38, 4.65, 31.86], [-0.37, 0.61, 29.97], [-13.91, 2.0, 29.89], [-14.04, 3.22, 27.88], [-0.33, 4.9, 27.9], [-0.37, 5.1, 50.82], [-2.29, 2.89, 50.79], [-4.23, 0.61, 49.59], [-6.16, 1.97, 49.61], [-2.3, 3.3, 47.64], [-4.23, 4.68, 47.64], [-4.23, 0.6, 45.66], [-2.3, 1.98, 45.66], [-2.3, 3.31, 43.68], [-4.23, 4.68, 43.68], [-4.23, 0.6, 41.7], [-2.3, 1.98, 41.7], [-2.3, 3.31, 39.72], [-4.23, 4.68, 39.72], [-4.23, 0.6, 37.74], [-2.3, 1.98, 37.74], [-2.3, 3.31, 35.76], [-4.23, 4.68, 35.76], [-4.23, 0.6, 33.78], [-2.3, 1.98, 33.78], [-2.34, 3.32, 31.81], [-4.25, 4.72, 31.75], [-4.19, 0.59, 29.71], [-2.26, 2.0, 29.83], [-2.05, 3.21, 27.79], [-4.07, 4.54, 27.75], [-4.23, 5.1, 50.82], [-6.15, 2.89, 50.79], [-8.08, 0.61, 49.59], [-10.01, 1.97, 49.61], [-6.16, 3.3, 47.64], [-8.09, 4.68, 47.64], [-8.09, 0.6, 45.66], [-6.16, 1.98, 45.66], [-6.16, 3.31, 43.68], [-8.09, 4.68, 43.68], [-8.09, 0.6, 41.7], [-6.16, 1.98, 41.7], [-6.16, 3.31, 39.72], [-8.09, 4.68, 39.72], [-8.09, 0.6, 37.74], [-6.16, 1.98, 37.74], [-6.16, 3.31, 35.76], [-8.09, 4.68, 35.76], [-8.09, 0.6, 33.78], [-6.16, 1.98, 33.78], [-6.15, 3.29, 31.74], [-8.08, 4.7, 31.74], [-8.09, 0.65, 29.75], [-6.13, 2.02, 29.67], [-6.14, 3.29, 27.63], [-8.16, 4.65, 27.78], [-8.09, 5.1, 50.82], [-10.01, 2.89, 50.79], [-11.94, 0.61, 49.59], [-13.87, 1.97, 49.61], [-10.01, 3.3, 47.64], [-11.94, 4.68, 47.64], [-11.94, 0.6, 45.66], [-10.02, 1.98, 45.66], [-10.02, 3.31, 43.68], [-11.95, 4.68, 43.68], [-11.95, 0.6, 41.7], [-10.02, 1.98, 41.7], [-10.02, 3.31, 39.72], [-11.95, 4.68, 39.72], [-11.95, 0.6, 37.74], [-10.02, 1.98, 37.74], [-10.02, 3.31, 35.76], [-11.95, 4.68, 35.76], [-11.95, 0.6, 33.78], [-10.02, 1.98, 33.78], [-10.01, 3.3, 31.77], [-11.92, 4.7, 31.79], [-11.99, 0.6, 29.82], [-10.06, 2.0, 29.74], [-10.1, 3.28, 27.74], [-12.1, 4.61, 27.84], [-11.94, 5.1, 50.82], [-13.86, 2.89, 50.79]], "relaxed_positions_A": [[-6.89, 3.03, 6.78], [-7.58, 2.04, 8.12], [-10.56, 4.15, 7.79], [-9.37, 2.18, 8.44], [-6.65, 0.54, 8.71], [-6.67, 3.26, 9.41], [-9.41, 4.85, 9.9], [-10.37, 1.34, 10.21], [-7.83, 4.16, 10.55], [-8.41, 2.68, 11.57], [-6.97, 5.4, 11.63], [-7.71, 1.35, 12.68], [-10.29, 4.06, 12.94], [-9.1, 0.51, 13.57], [-6.33, 2.19, 13.57], [-6.33, 4.9, 14.57], [-9.1, 3.22, 14.57], [-10.29, 1.35, 15.2], [-7.71, 4.06, 15.46], [-7.0, 2.71, 16.54], [-8.43, 0.0, 16.54], [-7.71, 1.35, 17.62], [-10.29, 4.06, 17.88], [-9.1, 2.19, 18.51], [-6.33, 0.51, 18.51], [-6.33, 3.22, 19.51], [-9.1, 4.9, 19.51], [-10.29, 1.35, 20.13], [-7.71, 4.06, 20.4], [-8.44, 2.66, 21.4], [-7.06, 5.36, 21.55], [-7.61, 1.46, 22.5], [-10.23, 4.13, 22.7], [-8.71, 0.57, 23.71], [-6.06, 2.24, 23.14], [-6.09, 4.95, 24.47], [-8.79, 3.22, 24.25], [-10.17, 1.57, 25.1], [-7.84, 4.67, 24.8], [-8.28, 0.14, 26.38], [-1.75, 3.03, 6.78], [-2.43, 2.04, 8.12], [-5.42, 4.15, 7.79], [-4.23, 2.18, 8.44], [-1.51, 0.54, 8.71], [-1.52, 3.26, 9.41], [-4.26, 4.85, 9.9], [-5.22, 1.34, 10.21], [-2.69, 4.16, 10.55], [-3.26, 2.68, 11.57], [-1.83, 5.4, 11.63], [-2.57, 1.35, 12.68], [-5.14, 4.06, 12.94], [-3.96, 0.51, 13.57], [-1.19, 2.19, 13.57], [-1.19, 4.9, 14.57], [-3.96, 3.22, 14.57], [-5.14, 1.35, 15.2], [-2.57, 4.06, 15.46], [-1.85, 2.71, 16.54], [-3.29, 0.0, 16.54], [-2.57, 1.35, 17.62], [-5.14, 4.06, 17.88], [-3.96, 2.19, 18.51], [-1.19, 0.51, 18.51], [-1.19, 3.22, 19.51], [-3.96, 4.9, 19.51], [-5.14, 1.35, 20.13], [-2.57, 4.06, 20.4], [-3.38, 2.71, 21.46], [-1.96, -0.0, 21.49], [-2.43, 1.48, 22.52], [-5.02, 4.15, 22.72], [-3.58, 0.57, 23.73], [-0.88, 2.2, 23.08], [-1.05, 4.73, 24.81], [-3.79, 3.26, 24.31], [-5.11, 1.59, 25.1], [-2.81, 4.69, 24.93], [-3.75, 0.04, 26.39], [-12.03, 3.03, 6.78], [-12.72, 2.04, 8.12], [-0.27, 4.15, 7.79], [-14.51, 2.18, 8.44], [-11.8, 0.54, 8.71], [-11.81, 3.26, 9.41], [-14.55, 4.85, 9.9], [-0.08, 1.34, 10.21], [-12.98, 4.16, 10.55], [-13.55, 2.68, 11.57], [-12.12, 5.4, 11.63], [-12.86, 1.35, 12.68], [0.0, 4.06, 12.94], [-14.24, 0.51, 13.57], [-11.47, 2.19, 13.57], [-11.47, 4.9, 14.57], [-14.24, 3.22, 14.57], [0.0, 1.35, 15.2], [-12.86, 4.06, 15.46], [-12.14, 2.71, 16.54], [-13.58, 0.0, 16.54], [-12.86, 1.35, 17.62], [0.0, 4.06, 17.88], [-14.24, 2.19, 18.51], [-11.47, 0.51, 18.51], [-11.47, 3.22, 19.51], [-14.24, 4.9, 19.51], [0.0, 1.35, 20.13], [-12.86, 4.06, 20.4], [-13.55, 2.68, 21.46], [-12.15, 5.37, 21.56], [-12.79, 1.46, 22.58], [-15.32, 4.09, 23.13], [-13.76, 0.7, 23.89], [-11.16, 2.22, 23.19], [-11.07, 4.91, 24.45], [-13.87, 3.43, 24.55], [-0.19, 1.64, 26.08], [-12.88, 4.89, 24.92], [-12.41, 0.22, 26.57], [-0.38, 0.58, 49.59], [-2.31, 1.93, 49.6], [-13.88, 3.27, 47.63], [-0.38, 4.64, 47.63], [-0.38, 0.56, 45.65], [-13.88, 1.94, 45.66], [-13.88, 3.27, 43.68], [-0.38, 4.65, 43.68], [-0.38, 0.56, 41.7], [-13.88, 1.94, 41.7], [-13.88, 3.27, 39.72], [-0.38, 4.65, 39.72], [-0.38, 0.56, 37.74], [-13.88, 1.94, 37.74], [-13.88, 3.27, 35.75], [-0.38, 4.65, 35.75], [-0.38, 0.56, 33.77], [-13.88, 1.94, 33.77], [-13.87, 3.29, 31.85], [-0.39, 4.61, 31.86], [-0.39, 0.57, 29.97], [-13.94, 1.98, 29.89], [-14.08, 3.2, 27.88], [-0.36, 4.9, 27.9], [-0.38, 5.06, 50.81], [-2.3, 2.85, 50.78], [-4.23, 0.58, 49.59], [-6.16, 1.93, 49.6], [-2.31, 3.27, 47.63], [-4.24, 4.64, 47.63], [-4.24, 0.56, 45.65], [-2.31, 1.94, 45.66], [-2.31, 3.27, 43.68], [-4.24, 4.65, 43.68], [-4.24, 0.56, 41.7], [-2.31, 1.94, 41.7], [-2.31, 3.27, 39.72], [-4.24, 4.65, 39.72], [-4.24, 0.56, 37.74], [-2.31, 1.94, 37.74], [-2.31, 3.27, 35.75], [-4.24, 4.65, 35.75], [-4.24, 0.56, 33.77], [-2.31, 1.94, 33.77], [-2.35, 3.29, 31.82], [-4.25, 4.68, 31.75], [-4.19, 0.56, 29.72], [-2.26, 1.98, 29.84], [-2.07, 3.18, 27.79], [-4.06, 4.52, 27.74], [-4.24, 5.06, 50.81], [-6.16, 2.85, 50.78], [-8.09, 0.58, 49.59], [-10.02, 1.93, 49.6], [-6.16, 3.27, 47.63], [-8.09, 4.64, 47.63], [-8.1, 0.56, 45.65], [-6.17, 1.94, 45.66], [-6.17, 3.27, 43.68], [-8.1, 4.65, 43.68], [-8.1, 0.56, 41.7], [-6.17, 1.94, 41.7], [-6.17, 3.27, 39.72], [-8.1, 4.65, 39.72], [-8.1, 0.56, 37.74], [-6.17, 1.94, 37.74], [-6.17, 3.27, 35.75], [-8.1, 4.65, 35.75], [-8.1, 0.56, 33.77], [-6.17, 1.94, 33.77], [-6.16, 3.26, 31.75], [-8.09, 4.66, 31.74], [-8.1, 0.62, 29.77], [-6.13, 1.99, 29.67], [-6.16, 3.31, 27.66], [-8.16, 4.64, 27.78], [-8.09, 5.06, 50.81], [-10.01, 2.85, 50.78], [-11.95, 0.58, 49.59], [-13.88, 1.93, 49.6], [-10.02, 3.27, 47.63], [-11.95, 4.64, 47.63], [-11.95, 0.56, 45.65], [-10.02, 1.94, 45.66], [-10.03, 3.27, 43.68], [-11.96, 4.65, 43.68], [-11.96, 0.56, 41.7], [-10.03, 1.94, 41.7], [-10.03, 3.27, 39.72], [-11.96, 4.65, 39.72], [-11.96, 0.56, 37.74], [-10.03, 1.94, 37.74], [-10.03, 3.27, 35.75], [-11.96, 4.65, 35.75], [-11.96, 0.56, 33.77], [-10.03, 1.94, 33.77], [-10.02, 3.27, 31.79], [-11.95, 4.66, 31.79], [-12.01, 0.56, 29.82], [-10.08, 1.96, 29.76], [-10.13, 3.33, 27.83], [-12.16, 4.6, 27.82], [-11.95, 5.06, 50.81], [-13.87, 2.85, 50.78]], "largest_force_eV_per_A": 0.068}, "notes_on_the_results": {"warnings": ["BiGaO₃'s bare levels, and so the dipole, are those of its partly filled plane, and may be far from a real surface's. So may the line-up, where the crystals hardly bond.", "The slab of SiGe carries a field, by which its levels are put 0.13 eV higher at the interface than in its middle. The values are less sure for that.", "Alone, the slab of SiGe has states deep in its gap, as a face that isn't fully reconstructed does. Its bare levels, the dipole and the work may therefore be far from a real surface's, and so may the line-up where the crystals hardly bond.", "The joined cell has next to no gap in r²SCAN, so the offsets depend on how the states there are filled.", "The crystals have begun to react or mix, and the values include that. These atoms have lost at least half of their shortest bonds to their own crystal, and are bonded to the other: 1 Bi of BiGaO₃ (from O to Si).", "The comparison with measurements had no search of the whole zone, and took every spin–orbit shift from r²SCAN, so it doesn't test how the edges of BiGaO₃ are found here."], "why_null": "Values of bare_ionisation_energy_eV and bare_electron_affinity_eV that aren't known to be sound are left out."}, "run_times": ["structure search with the learned potential PET-MAD and D3 (224 atoms): 357 s on 16 vCPUs (Intel Xeon).", "r²SCAN+rVV10 potentials and edges of a bulk crystal in our DFT code, 2 runs (2 to 20 atoms): 3 to 7 s each on 16 vCPUs (AMD EPYC).", "HSE06 band edges of a bulk crystal in our DFT code (20 atoms): 26 s on 60 vCPUs (AMD EPYC).", "HSE06 band edges of a bulk crystal in our DFT code (2 atoms): 4 s on 16 vCPUs (AMD EPYC).", "r²SCAN+rVV10 relaxation of a slab in our DFT code, 3 runs (104 to 224 atoms): 168 to 2,160 s each on 16 vCPUs (Intel Xeon).", "r²SCAN+rVV10 single point of a slab in our DFT code, 3 runs (104 to 224 atoms): 95 to 397 s each on 16 vCPUs (Intel Xeon).", "HSE06 band edges of BiGaO₃, at listed points and over the zone, in our DFT code (20 atoms): 25 s on 16 vCPUs (Intel Xeon).", "HSE06 band edges of BiGaO₃ over the zone, without and with spin–orbit coupling, each started from r²SCAN, in our DFT code (20 atoms): 312 s on 16 vCPUs (Intel Xeon).", "HSE06 band edges of SiGe, at listed points and over the zone, in our DFT code (2 atoms): 6 s on 16 vCPUs (AMD EPYC)."]}